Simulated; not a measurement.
{"formula": "TaO2", "space_group": "Pbca", "property": "Bader charges", "method": {"name": "r²SCAN, with Bader's analysis of the density", "program": "our DFT code", "known_error": "In our tests on over 100 crystals, our DFT code's and VASP's mean charges of an element differed by 0.01 e in the median, and by about 0.3 e at most, in perchlorates, where our DFT code's match a calculation with all the electrons."}, "notes": ["A Bader charge is not an oxidation state: in a salt it's usually smaller, and in an alloy it also counts how the atoms share the space.", "Our own script averages the atoms' charges, and gives any maximum of the density on a bond between two like atoms of a non-metal or metalloid to those atoms.", "Electrons between the atoms, as in an electride, count as an atom's unless the density has a maximum there.", "The values leave out spin–orbit coupling."], "caution": "The crystal's structure or ground state is in some doubt; see the notes after the results.", "structure": {"cell": {"a": 5.293, "b": 9.224, "c": 5.696}, "sites": [["Ta", "8c", 0.0934, 0.1207, 0.111], ["O", "8c", 0.0707, 0.7417, 0.1083], ["O", "8c", 0.2543, 0.5027, 0.3606]], "relaxed_in": "r²SCAN", "starting_structure": "a guess, made by putting other elements into another crystal's structure, and relaxing or resizing it with learned potentials"}, "values": {"mean_charges_e": {"Ta": 2.57, "O": -1.28}, "mean_basin_volumes_Å3": {"Ta": 10.2, "O": 12.3}}, "ground_state": {"method": "r²SCAN", "program": "our DFT code", "energy_above_hull_meV_per_atom": 50, "magnetic_order": "none"}, "notes_on_the_results": {"notes": ["The remaining notes are on the crystal's structure and ground state.", "Another structure of this formula, in space group I4_1/a, lies 11 meV per atom below the crystal.", "The ground state's bands, in r²SCAN, touch or overlap only slightly, and that functional can close a real gap.", "Spin–orbit coupling takes the ground state's density of states at the Fermi level from 0.05 to 0.01 per eV per atom."]}, "run_times": {"this_property": ["Our DFT code, r²SCAN single point with Bader charges (24 atoms, 336 k-points): 21 s on 16 vCPUs (AMD EPYC)."]}}